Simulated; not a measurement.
{"formula": "Lu2O2(CO3)", "space_group": "Cmcm", "property": "Bader charges", "method": {"name": "r²SCAN, with Bader's analysis of the density", "program": "our DFT code", "known_error": "In our tests on over 100 crystals, our DFT code's and VASP's mean charges of an element differed by 0.01 e in the median, and by about 0.3 e at most, in perchlorates, where our DFT code's match a calculation with all the electrons."}, "notes": ["Sites are numbered by element in the order of the structure's list, and are given only where an element's atoms differ by 0.05 e or more.", "A Bader charge is not an oxidation state: in a salt it's usually smaller, and in an alloy it also counts how the atoms share the space.", "Our own script averages the atoms' charges, and gives any maximum of the density on a bond between two like atoms of a non-metal or metalloid to those atoms.", "The remaining notes are on the crystal's structure and ground state.", "The gap in r²SCAN is typically 20 to 30% too narrow, by our tests."], "structure": {"cell": {"a": 3.675, "b": 6.77, "c": 14.778}, "sites": [["Lu", "8f", 0, 0.1645, 0.0925], ["C", "4c", 0, 0.4317, 0.25], ["O", "4c", 0, 0.2451, 0.25], ["O", "8f", 0, 0.1619, 0.5578], ["O", "8f", 0, 0.4793, 0.673]], "relaxed_in": "r²SCAN", "starting_structure": "a guess, made by putting other elements into another crystal's structure, and relaxing or resizing it with learned potentials"}, "values": {"mean_charges_e": {"Lu": 2.24, "C": 2.39, "O": -1.37}, "charges_of_unlike_sites_e": {"O1": -1.31, "O2": -1.43, "O3": -1.35}, "mean_basin_volumes_Å3": {"Lu": 11.8, "C": 3.2, "O": 13.0}}, "ground_state": {"method": "r²SCAN", "program": "our DFT code", "energy_above_hull_meV_per_atom": 0, "magnetic_order": "none"}, "run_times": {"this_property": ["Our DFT code, r²SCAN single point with Bader charges (16 atoms, 300 k-points): 60 s on 4 vCPUs (Intel Xeon)."]}}